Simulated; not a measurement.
{"material": "P6₃mc GaN(0001)A on P-3m1 Tm₂O₂S(0001)", "family": "junctions of semiconductors and insulators", "design": {"substrate": "Tm2O2S", "film": "GaN", "fit": 1}, "method": "One abrupt interface between two stoichiometric slabs in vacuum, at 0 K, with the film strained to the substrate. Indices are on the axes of each space group's standard setting. Each crystal was relaxed beforehand in r²SCAN+rVV10 in VASP. The learned potential PET-MAD ranked its faces and endings, and with D3 chose the arrangement, and but for magnetic metals and some other magnets set the film's thinning and inner displacements and each slab's far face, which DFT holds as they are. r²SCAN+rVV10 in our DFT code (PAW, 480 eV, dipole correction) relaxed up to 6 Å on each side of the interface, and the same atoms of each slab alone, for up to three pairs of endings. The values are those of the pair whose joined cell has the lowest energy in that DFT, once their unlike far faces are allowed for. The joined cells have the same atoms, and what one far face costs more than another is taken from single points of the same method, on slabs as wide as one repeat of the ending, which have those far faces, as the potential relaxed them, under the same top. Band edges are those of the unstrained bulk crystals in HSE06, plus any spin–orbit shift, lined up by the atoms' potentials in each slab's middle, and followed to the interface along any field there. The spin–orbit shifts of Tm₂O₂S and GaN are from r²SCAN in VASP.", "check_against_measurements": {"summary": "The valence offsets were compared with published measurements on 103 pairs, whatever face was measured, and the conduction offsets on 40, many of them derived from measured gaps. They were 0.91 and 0.93 eV off (root mean square). Half of the valence offsets were within 0.38 eV, but 19 missed by over 1 eV, and the worst by 3.9 eV. Sorted afterwards, those with a face that is said to be made neutral by a partly filled plane, or with a warning of a field, did no better than predicting no change, and those with a gap of over 6 eV were about 1.2 eV off. The work and the dipole are unchecked. About a fifth of the library was added after this comparison: most of its magnets, ordered alloys and semimetals, every crystal of over 24 atoms, and those with Pr, Nd or a noble gas.", "properties": {"valence offset": {"bar": "missed, with a mean error in a change of 0.92 eV, against a bar of 0.35 and 1.76 for predicting no change", "least_change_taken_as_resolved": "0.95 eV"}, "conduction offset": {"bar": "missed, with a mean error in a change of 0.70 eV, against a bar of 0.35 and 1.42 for predicting no change", "least_change_taken_as_resolved": "0.95 eV"}}}, "known_limit": "Where our DFT code holds a lanthanide's 4f shell in the core, it uses pslibrary's PAW files with an added f projector. That projector was set by agreement with VASP, so a repeat in VASP isn't wholly independent.", "warnings": ["The 4f electrons of Tm are held in the core, as for a trivalent atom, by pslibrary's PAW files with an added f projector that was set by agreement with VASP.", "Nothing tests how far the two crystals would react in time, or whether this interface could be grown. Other faces, endings or oxygen contents can give very different values."], "caution": "Some of these results are doubtful; see the notes after them.", "substrate": {"formula": "Tm2O2S", "space_group": "P-3m1", "lattice_lengths_A": null, "face": "(0001)", "cells_in_the_ending": 1, "outer_planes_before_relaxing": "O, Tm at 0.6 Å, S at 2.4 Å", "on_the_relaxed_bare_face": "each element's outermost atom lies at a depth of 0.0 Å for O, 0.6 Å for Tm and 2.4 Å for S", "hse06_gap_eV": 4.13, "r2scan_rvv10_gap_without_spin_orbit_coupling_eV": 3.45, "spin_orbit_coupling_included": true, "bare_ionisation_energy_eV": 5.89, "bare_electron_affinity_eV": 1.76}, "film": {"formula": "GaN", "space_group": "P6_3mc", "lattice_lengths_A": [3.182, 3.182, 5.183], "face": "(0001)A", "cells_in_the_ending": 4, "outer_planes_before_relaxing": "Ga₃, N₄ at 0.6 Å, Ga₄ at 2.6 Å", "on_the_relaxed_bare_face": "each element's outermost atom lies at a depth of 0.0 Å for Ga and 0.2 Å for N", "note": "The lattice lengths are the unstrained crystal's, and the bare levels the strained film's.", "hse06_gap_eV": 3.2, "r2scan_rvv10_gap_without_spin_orbit_coupling_eV": 2.32, "spin_orbit_coupling_included": true, "bare_ionisation_energy_eV": 5.69, "bare_electron_affinity_eV": 2.49}, "fit": null, "values": {"valence_offset_eV": null, "conduction_offset_eV": null, "work_of_separation_J_per_m2": 2.48, "shortest_distance_across_A": 1.9, "interface_dipole_eV": null, "alignment": null}, "standard_errors": {}, "definitions": {"valence_offset_eV": "The film's valence edge less the substrate's.", "conduction_offset_eV": "The film's conduction edge less the substrate's.", "work_of_separation_J_per_m2": "The energy to part the interface into two relaxed slabs, with the film still strained.", "shortest_distance_across_A": "The shortest distance between an atom of the substrate and one of the film.", "interface_dipole_eV": "How far joining raises the film's levels against the substrate's, from where a common vacuum level puts them."}, "search": ["the learned potential PET-MAD, with D3's dispersion, relaxed 32 placings of 2 pairs of endings, and has a work of separation of 2.46 J/m² for this one", "Tm₂O₂S ends, before relaxing and in one cell of its face, in O, Tm at 0.6 Å, S at 2.4 Å", "GaN(0001)A is made neutral by a partly filled outer plane, and ends, before relaxing and in 4 cells of its face, in Ga₃, N₄ at 0.6 Å, Ga₄ at 2.6 Å", "the potential has no spin, and was given Y in place of Tm"], "other_endings": null, "bonding": "shortest distance across 1.90 Å (Ga–O, the film's atom first); contacts within 1.17 times their covalent radii and 0.7 Å of both atoms' shortest: Ga–O 8.4 per nm² at 1.90 Å, N–Tm 8.4 per nm² at 2.22 Å", "structure": {"cell_A": [[0.0, 6.418, 0.0], [-5.558, -3.209, 0.0], [0.0, 0.0, 57.6]], "symbols": "O Tm S Tm O O Tm S Tm O O Tm S Tm O O Tm S Tm O O Tm S Tm O O Tm S Tm O O Tm S Tm O O Tm S Tm O O Tm S Tm O Ga N N N N Ga Ga Ga Ga N N N N Ga Ga Ga Ga N N N N Ga Ga Ga Ga N N N N Ga Ga Ga Ga N N N N Ga Ga Ga Ga N N N N Ga Ga Ga Ga N N N N Ga Ga Ga Ga N N N N Ga Ga Ga Ga N N N N Ga Ga Ga", "substrate_atoms": 45, "positions_from_the_learned_potential_A": [[-3.71, 2.14, 7.09], [-1.85, 1.07, 7.71], [-3.71, 0.0, 9.61], [-3.71, 2.14, 11.5], [-1.85, 1.07, 12.12], [-3.71, 2.14, 13.8], [-1.85, 1.07, 14.36], [-3.71, 0.0, 16.2], [-3.71, 2.14, 18.03], [-1.85, 1.07, 18.6], [-3.71, 2.14, 20.34], [-1.85, 1.07, 20.94], [-3.69, -0.01, 22.82], [-3.71, 2.14, 24.5], [-1.87, 1.49, 25.61], [-0.0, 2.14, 7.09], [-3.71, -2.14, 7.71], [-0.0, 0.0, 9.61], [-0.0, 2.14, 11.5], [-3.71, -2.14, 12.12], [0.0, 2.14, 13.8], [-3.71, -2.14, 14.36], [0.0, 0.0, 16.2], [0.0, 2.14, 18.03], [-3.71, -2.14, 18.6], [-0.0, 2.14, 20.34], [-3.7, -2.14, 20.94], [-0.03, -0.01, 22.82], [-0.0, 2.14, 24.49], [-4.07, 4.06, 25.61], [-1.85, -1.07, 7.09], [-0.0, 4.28, 7.71], [-1.85, 3.21, 9.61], [-1.86, -1.07, 11.5], [0.0, 4.28, 12.12], [-1.85, 5.35, 13.8], [0.0, 4.28, 14.36], [-1.85, 3.21, 16.2], [-1.85, 5.35, 18.03], [0.0, 4.28, 18.6], [-1.85, -1.07, 20.34], [-0.0, 4.28, 20.94], [-1.85, 3.24, 22.82], [-1.85, -1.06, 26.6], [-5.19, 0.88, 25.61], [-0.91, 3.76, 50.51], [-0.93, 0.54, 48.41], [-0.93, 3.75, 48.57], [-3.71, 2.15, 48.41], [-3.71, -1.06, 48.41], [-1.87, -1.03, 47.99], [-1.87, 2.12, 47.99], [-4.6, 0.54, 47.99], [-4.64, -2.67, 48.04], [-1.85, -1.07, 45.98], [-1.85, 2.16, 45.98], [-4.64, 0.55, 45.98], [-4.63, -2.66, 45.98], [-0.92, 0.55, 45.42], [-0.93, 3.76, 45.4], [-3.71, 2.15, 45.42], [-3.71, -1.06, 45.42], [-0.93, 0.55, 43.44], [-0.93, 3.76, 43.44], [-3.71, 2.15, 43.44], [-3.71, -1.06, 43.44], [-1.85, -1.06, 42.81], [-1.85, 2.15, 42.81], [-4.63, 0.55, 42.81], [-4.63, -2.66, 42.81], [-1.86, -1.06, 40.85], [-1.86, 2.15, 40.85], [-4.63, 0.55, 40.85], [-4.63, -2.66, 40.85], [-0.93, 0.55, 40.23], [-0.93, 3.76, 40.23], [-3.71, 2.15, 40.23], [-3.71, -1.06, 40.23], [-0.93, 0.55, 38.27], [-0.93, 3.76, 38.27], [-3.71, 2.15, 38.27], [-3.71, -1.06, 38.27], [-1.85, -1.06, 37.65], [-1.85, 2.15, 37.65], [-4.63, 0.55, 37.65], [-4.63, -2.66, 37.65], [-1.86, -1.06, 35.69], [-1.86, 2.15, 35.69], [-4.63, 0.55, 35.69], [-4.63, -2.66, 35.69], [-0.93, 0.55, 35.06], [-0.93, 3.76, 35.06], [-3.71, 2.15, 35.06], [-3.71, -1.06, 35.06], [-0.93, 0.55, 33.11], [-0.93, 3.76, 33.11], [-3.71, 2.15, 33.11], [-3.71, -1.06, 33.11], [-1.85, -1.06, 32.48], [-1.85, 2.15, 32.48], [-4.63, 0.55, 32.48], [-4.63, -2.66, 32.48], [-1.86, -1.06, 30.54], [-1.85, 2.12, 30.53], [-4.66, 0.56, 30.52], [-4.61, -2.65, 30.52], [-0.9, 0.5, 29.9], [-0.98, 3.75, 29.9], [-3.71, 2.15, 29.94], [-3.68, -1.02, 29.9], [-0.84, 0.47, 27.95], [-1.04, 3.7, 27.95], [-3.71, 2.14, 27.97], [-3.7, -0.95, 27.95], [-1.84, 2.03, 27.46], [-4.74, 0.58, 27.46], [-4.54, -2.6, 27.46]], "relaxed_positions_A": [[-3.71, 2.14, 7.09], [-1.85, 1.07, 7.71], [-3.71, 0.0, 9.61], [-3.71, 2.14, 11.5], [-1.85, 1.07, 12.12], [-3.71, 2.14, 13.8], [-1.85, 1.07, 14.36], [-3.71, 0.0, 16.2], [-3.71, 2.14, 18.03], [-1.85, 1.07, 18.6], [-3.71, 2.14, 20.27], [-1.85, 1.07, 20.84], [-3.7, -0.01, 22.68], [-3.7, 2.14, 24.33], [-1.86, 1.57, 25.43], [-0.0, 2.14, 7.09], [-3.71, -2.14, 7.71], [-0.0, 0.0, 9.61], [-0.0, 2.14, 11.5], [-3.71, -2.14, 12.12], [0.0, 2.14, 13.8], [-3.71, -2.14, 14.36], [0.0, 0.0, 16.2], [0.0, 2.14, 18.03], [-3.71, -2.14, 18.6], [-0.0, 2.14, 20.27], [-3.7, -2.14, 20.84], [-0.01, -0.0, 22.68], [0.0, 2.14, 24.32], [-4.13, 4.02, 25.43], [-1.85, -1.07, 7.09], [-0.0, 4.28, 7.71], [-1.85, 3.21, 9.61], [-1.86, -1.07, 11.5], [0.0, 4.28, 12.12], [-1.85, 5.35, 13.8], [0.0, 4.28, 14.36], [-1.85, 3.21, 16.2], [-1.85, 5.35, 18.03], [0.0, 4.28, 18.6], [-1.85, -1.07, 20.27], [-0.0, 4.28, 20.84], [-1.85, 3.22, 22.68], [-1.85, -1.06, 26.54], [-5.12, 0.83, 25.43], [-0.91, 3.75, 50.35], [-0.93, 0.54, 48.26], [-0.93, 3.74, 48.42], [-3.71, 2.14, 48.26], [-3.71, -1.07, 48.26], [-1.87, -1.04, 47.83], [-1.87, 2.11, 47.83], [-4.6, 0.54, 47.83], [-4.63, -2.67, 47.88], [-1.85, -1.07, 45.82], [-1.85, 2.15, 45.82], [-4.64, 0.54, 45.82], [-4.63, -2.67, 45.82], [-0.92, 0.54, 45.27], [-0.93, 3.75, 45.24], [-3.71, 2.15, 45.27], [-3.71, -1.07, 45.27], [-0.93, 0.54, 43.28], [-0.93, 3.75, 43.28], [-3.71, 2.14, 43.28], [-3.71, -1.07, 43.28], [-1.85, -1.07, 42.65], [-1.85, 2.14, 42.65], [-4.63, 0.54, 42.65], [-4.63, -2.67, 42.65], [-1.85, -1.07, 40.7], [-1.85, 2.14, 40.7], [-4.63, 0.54, 40.7], [-4.63, -2.67, 40.7], [-0.93, 0.54, 40.07], [-0.93, 3.75, 40.07], [-3.71, 2.14, 40.07], [-3.71, -1.07, 40.07], [-0.93, 0.54, 38.11], [-0.93, 3.75, 38.11], [-3.71, 2.14, 38.11], [-3.71, -1.07, 38.11], [-1.85, -1.07, 37.49], [-1.85, 2.14, 37.49], [-4.63, 0.54, 37.49], [-4.63, -2.67, 37.49], [-1.85, -1.07, 35.53], [-1.85, 2.14, 35.53], [-4.63, 0.54, 35.53], [-4.63, -2.67, 35.53], [-0.93, 0.54, 34.91], [-0.93, 3.75, 34.91], [-3.71, 2.14, 34.91], [-3.71, -1.07, 34.91], [-0.93, 0.54, 32.95], [-0.93, 3.75, 32.95], [-3.71, 2.14, 32.95], [-3.71, -1.07, 32.95], [-1.85, -1.07, 32.32], [-1.85, 2.14, 32.32], [-4.63, 0.54, 32.32], [-4.63, -2.67, 32.32], [-1.85, -1.07, 30.39], [-1.85, 2.12, 30.37], [-4.66, 0.55, 30.37], [-4.61, -2.65, 30.37], [-0.9, 0.5, 29.74], [-0.97, 3.75, 29.74], [-3.71, 2.14, 29.78], [-3.69, -1.03, 29.74], [-0.85, 0.47, 27.79], [-1.02, 3.71, 27.79], [-3.71, 2.14, 27.82], [-3.69, -0.97, 27.79], [-1.84, 2.04, 27.27], [-4.72, 0.58, 27.27], [-4.55, -2.61, 27.27]], "largest_force_eV_per_A": 0.016}, "notes_on_the_results": {"warnings": ["The slab of Tm₂O₂S carries a field, by which its levels are put 0.18 eV higher at the interface than in its middle. The values are less sure for that.", "The slab of GaN carries a field, by which its levels are put 0.27 eV lower at the interface than in its middle. The values are less sure for that.", "Alone, the slab of GaN has states deep in its gap, as a face that isn't fully reconstructed does. Its bare levels, the dipole and the work may therefore be far from a real surface's, and so may the line-up where the crystals hardly bond.", "The joined cell has next to no gap in r²SCAN, so the offsets depend on how the states there are filled.", "The joined cell has rearranged, moving an atom of Tm in Tm₂O₂S by 2.0 Å, and another search could end elsewhere.", "The comparison with measurements ranked the pairs of endings by their works of separation less the learned potential's costs of cutting their faces, and wasn't repeated with this ranking."], "why_null": "Values of valence_offset_eV, conduction_offset_eV, interface_dipole_eV, alignment, other_endings, lattice_lengths_A and fit that aren't known to be sound are left out."}, "run_times": ["structure search with the learned potential PET-MAD and D3 (117 atoms): 308 s on 16 vCPUs (AMD EPYC).", "r²SCAN+rVV10 potentials and edges of a bulk crystal in our DFT code, 2 runs (4 to 5 atoms): 6 to 8 s each on 16 vCPUs (Intel Xeon).", "HSE06 band edges of a bulk crystal in our DFT code (5 atoms): 21 s on 16 vCPUs (AMD EPYC).", "HSE06 band edges of a bulk crystal in our DFT code (4 atoms): 9 s on 16 vCPUs (Intel Xeon).", "r²SCAN+rVV10 relaxation of a slab in our DFT code, 5 runs (45 to 117 atoms): 57 to 617 s each on 16 vCPUs (AMD EPYC).", "r²SCAN+rVV10 single point of a slab in our DFT code, 5 runs (45 to 117 atoms): 20 to 149 s each on 16 vCPUs (AMD EPYC, Intel Xeon).", "r²SCAN+rVV10 single points of two or three slabs that differ in their far faces, for the ranking, in our DFT code (72 to 88 atoms): 206 s on 16 vCPUs (Intel Xeon).", "HSE06 band edges of Tm₂O₂S, at listed points and over the zone, in our DFT code (5 atoms): 11 s on 16 vCPUs (AMD EPYC).", "HSE06 band edges of GaN, at listed points and over the zone, in our DFT code (4 atoms): 8 s on 16 vCPUs (AMD EPYC)."]}